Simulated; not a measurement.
{"series": "Competing phases: a (001) superlattice of anatase TiO₂ and SnO₂, stress-free", "what_changes": "the number of planes of each", "about": "These values are gathered from the members' own records, and the series may have further members that aren't given here. A pair of members is compared in the methods that have both. The methods disagree on it if two put it in opposite orders, each by more than any stated margin, and it's otherwise too close to tell if one is within that margin. Signs are counted likewise. A percentage is null where the mean size is within the margin. Agreement between methods doesn't show that they're right.", "quantities": [{"quantity": "its energy over the compounds into which it could split, in meV per formula unit", "methods_and_checks": ["DFT in VASP at 0 K, in small ordered cells, from structures that the learned potential PET-MAD proposed. Each functional has its own relaxations, but for HSE06, which is on the r²SCAN+rVV10 structures. For such cells it has no check against measurements."], "members": [{"member": "5 and 1", "r²SCAN+rVV10": 95.5, "PBEsol": 79.4, "LDA": 89.7, "HSE06": 79.5}, {"member": "3 and 1", "r²SCAN+rVV10": 141.3, "PBEsol": 117.4, "LDA": 133.0, "HSE06": 116.0}, {"member": "2 and 1", "r²SCAN+rVV10": 184.5, "PBEsol": 152.7, "LDA": 173.6, "HSE06": 151.0}, {"member": "1 and 1", "r²SCAN+rVV10": 276.1, "PBEsol": 229.9, "LDA": 261.9, "HSE06": 224.4}, {"member": "2 and 2", "r²SCAN+rVV10": 235.3, "PBEsol": 190.7, "LDA": 219.0, "HSE06": 184.2}], "agreement": {"margin": 1.5, "all methods": {"on_each_member's_sign": {"agree": 5, "disagree": 0}, "on_each_pair's_order": {"agree": 10, "disagree": 0}}, "PBEsol against r²SCAN+rVV10": {"on_each_member's_sign": {"agree": 5, "disagree": 0}, "on_each_pair's_order": {"agree": 10, "disagree": 0}, "mean_difference": -32.5, "mean_absolute_difference_as_percent_of_the_mean_size": 17.4, "mean_absolute_difference_in_changes_between_members_as_percent_of_their_mean_size": 17.8}, "LDA against r²SCAN+rVV10": {"on_each_member's_sign": {"agree": 5, "disagree": 0}, "on_each_pair's_order": {"agree": 10, "disagree": 0}, "mean_difference": -11.1, "mean_absolute_difference_as_percent_of_the_mean_size": 6.0, "mean_absolute_difference_in_changes_between_members_as_percent_of_their_mean_size": 5.9}, "HSE06 against r²SCAN+rVV10": {"on_each_member's_sign": {"agree": 5, "disagree": 0}, "on_each_pair's_order": {"agree": 10, "disagree": 0}, "mean_difference": -35.5, "mean_absolute_difference_as_percent_of_the_mean_size": 19.0, "mean_absolute_difference_in_changes_between_members_as_percent_of_their_mean_size": 21.4}}}]}